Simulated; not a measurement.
{"series": "The size of Mg on a site of Hf in crystals with a gap, at the charge -2", "what_changes": "the host", "about": "These values are gathered from the members' own records, and the series may have further members that aren't given here. A pair of members is compared in the methods that have both. The methods disagree on it if two put it in opposite orders, each by more than any stated margin, and it's otherwise too close to tell if one is within that margin. Signs are counted likewise. A percentage is null where the mean size is within the margin. Agreement between methods doesn't show that they're right.", "quantities": [{"quantity": "the relaxation volume with the Fermi level tied to the valence band's edge, in Å³", "methods_and_checks": ["Plane-wave PAW DFT, from supercells' stresses, with each method on its own lattice. Against measurements, and as a share of their mean size, HSE06 missed the volumes of 12 dopants in Si, Ge, GaAs and diamond by 20% on average, the pressure shifts of 16 levels in Si, Ge, GaAs and InP by 19%, and the traceless dipoles of 6 defects in Si and diamond by 26%, with every clear sign right. Most of those levels' shifts are largely the band's own. No other host was checked, and so no oxide or nitride."], "members": [{"member": "monoclinic HfO2", "HSE06": 1.6, "DD-r²SCAN": 3.2, "r²SCAN": 2.8}, {"member": "polar Hf0.5Zr0.5O2 with its cations ordered", "HSE06": 2.3, "DD-r²SCAN": 2.4, "r²SCAN": 2.3}, {"member": "polar orthorhombic HfO2", "HSE06": 2.5, "DD-r²SCAN": 2.5, "r²SCAN": 2.4}], "agreement": {"margin": 0.7, "all methods": {"on_each_member's_sign": {"agree": 3, "disagree": 0}, "on_each_pair's_order": {"agree": 0, "disagree": 0, "too_close_to_tell": 3}}, "DD-r²SCAN against HSE06": {"on_each_member's_sign": {"agree": 3, "disagree": 0}, "on_each_pair's_order": {"agree": 0, "disagree": 0, "too_close_to_tell": 3}, "mean_difference": 0.567, "mean_absolute_difference_as_percent_of_the_mean_size": 26.6, "mean_absolute_difference_in_changes_between_members_as_percent_of_their_mean_size": null}, "r²SCAN against HSE06": {"on_each_member's_sign": {"agree": 3, "disagree": 0}, "on_each_pair's_order": {"agree": 0, "disagree": 0, "too_close_to_tell": 3}, "mean_difference": 0.367, "mean_absolute_difference_as_percent_of_the_mean_size": 20.3, "mean_absolute_difference_in_changes_between_members_as_percent_of_their_mean_size": null}}}]}